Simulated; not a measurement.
{"series": "Reactions of TiI4 in the gas: abstraction at Ti–I", "what_changes": "the other molecule", "about": "These values are gathered from the members' own records, and the series may have further members that aren't given here. A pair of members is compared in the methods that have both. The methods disagree on it if two put it in opposite orders, each by more than any stated margin, and it's otherwise too close to tell if one is within that margin. Signs are counted likewise. A percentage is null where the mean size is within the margin. Agreement between methods doesn't show that they're right.", "quantities": [{"quantity": "the reaction's enthalpy at 298 K, in kJ/mol", "methods_and_checks": ["Single points in def2-TZVPD in PySCF, on ωB97X-D3(BJ) structures (or in a few cases ωB97X-V's) that the learned potential OrbMol-v2 proposed, with harmonic thermal terms. Each is one reaction of free molecules in the gas, which was listed by rule, and the pair may react faster in another way. Against measurements on small molecules, ωB97M-V missed three of our five marks. Its reaction enthalpies are off by 7 kJ/mol on average (8%) in 27 cases with no transition metal, which passed, and by 20 (24%) in 14 with one, which missed. Its 16 rates of abstraction are off threefold on average, which passed. Its 12 other rates are off twentyfold, and their changes between like cases by 106%, which missed. The worst are its only two of transition metals: Ti(NMe2)4 with NH3 is ten million times too slow, for no known reason, and Fe(CO)4 with H2, which changes spin, 20,000 times too fast. Its 20 activation energies are off by 7 kJ/mol (42%), which missed. In that order CCSD(T), which lacks that Ti case, is off by 6%, 16%, elevenfold, eightfold and 21%. Four more cases have no calculated rate. Nearly all the rates are of silanes and germanes, and none is of Mo, W, Ru, Rh or Ir, nor of an exchange between centres, a silylation, an addition to an oxo or a transfer of O."], "members": [{"member": "TiI4 + CH3 → TiI3 + CH3I", "note": "Its own record has doubts.", "ωB97M-V": -42.2, "PBE0-D3(BJ)": -8.6, "r²SCAN-D4": 34.6}, {"member": "TiI4 + GeH3 → TiI3 + GeH3I", "note": "Its own record has doubts.", "ωB97M-V": -86.0, "PBE0-D3(BJ)": -57.4, "r²SCAN-D4": -22.6}, {"member": "TiI4 + H → TiI3 + HI", "note": "Its own record has doubts.", "ωB97M-V": -101.5, "PBE0-D3(BJ)": -63.4, "r²SCAN-D4": -39.1}, {"member": "TiI4 + SiCl3 → TiI3 + SiCl3I", "note": "Its own record has doubts.", "ωB97M-V": -112.5, "PBE0-D3(BJ)": -71.2, "r²SCAN-D4": -34.8}, {"member": "TiI4 + SiH3 → TiI3 + SiH3I", "note": "Its own record has doubts.", "ωB97M-V": -118.3, "PBE0-D3(BJ)": -79.7, "r²SCAN-D4": -44.4}], "agreement": {"margin": 4.0, "all methods": {"on_each_member's_sign": {"agree": 4, "disagree": 1}, "on_each_pair's_order": {"agree": 9, "disagree": 1}}, "PBE0-D3(BJ) against ωB97M-V": {"on_each_member's_sign": {"agree": 5, "disagree": 0}, "on_each_pair's_order": {"agree": 10, "disagree": 0}, "mean_difference": 36.0, "mean_absolute_difference_as_percent_of_the_mean_size": 39.1, "mean_absolute_difference_in_changes_between_members_as_percent_of_their_mean_size": 17.0}, "r²SCAN-D4 against ωB97M-V": {"on_each_member's_sign": {"agree": 4, "disagree": 1}, "on_each_pair's_order": {"agree": 9, "disagree": 1}, "mean_difference": 70.8, "mean_absolute_difference_as_percent_of_the_mean_size": 76.9, "mean_absolute_difference_in_changes_between_members_as_percent_of_their_mean_size": 24.6}}}, {"quantity": "the enthalpy of the fastest path's highest saddle over the free reactants at 298 K, in kJ/mol", "methods_and_checks": ["Single points in def2-TZVPD in PySCF, on ωB97X-D3(BJ) structures (or in a few cases ωB97X-V's) that the learned potential OrbMol-v2 proposed, with harmonic thermal terms. Each is one reaction of free molecules in the gas, which was listed by rule, and the pair may react faster in another way. Against measurements on small molecules, ωB97M-V missed three of our five marks. Its reaction enthalpies are off by 7 kJ/mol on average (8%) in 27 cases with no transition metal, which passed, and by 20 (24%) in 14 with one, which missed. Its 16 rates of abstraction are off threefold on average, which passed. Its 12 other rates are off twentyfold, and their changes between like cases by 106%, which missed. The worst are its only two of transition metals: Ti(NMe2)4 with NH3 is ten million times too slow, for no known reason, and Fe(CO)4 with H2, which changes spin, 20,000 times too fast. Its 20 activation energies are off by 7 kJ/mol (42%), which missed. In that order CCSD(T), which lacks that Ti case, is off by 6%, 16%, elevenfold, eightfold and 21%. Four more cases have no calculated rate. Nearly all the rates are of silanes and germanes, and none is of Mo, W, Ru, Rh or Ir, nor of an exchange between centres, a silylation, an addition to an oxo or a transfer of O."], "members": [{"member": "TiI4 + CH3 → TiI3 + CH3I", "note": "Its own record has doubts.", "ωB97M-V": 21.8, "PBE0-D3(BJ)": 20.4, "r²SCAN-D4": 37.7}, {"member": "TiI4 + H → TiI3 + HI", "note": "Its own record has doubts.", "ωB97M-V": 2.8, "PBE0-D3(BJ)": -4.3, "r²SCAN-D4": -8.9}], "agreement": {"margin": 4.0, "all methods": {"on_each_member's_sign": {"agree": 1, "disagree": 0, "too_close_to_tell": 1}, "on_each_pair's_order": {"agree": 1, "disagree": 0}}, "PBE0-D3(BJ) against ωB97M-V": {"on_each_member's_sign": {"agree": 1, "disagree": 0, "too_close_to_tell": 1}, "on_each_pair's_order": {"agree": 1, "disagree": 0}, "mean_difference": -4.25, "mean_absolute_difference_as_percent_of_the_mean_size": 34.6, "mean_absolute_difference_in_changes_between_members_as_percent_of_their_mean_size": 30.0}, "r²SCAN-D4 against ωB97M-V": {"on_each_member's_sign": {"agree": 1, "disagree": 0, "too_close_to_tell": 1}, "on_each_pair's_order": {"agree": 1, "disagree": 0}, "mean_difference": 2.1, "mean_absolute_difference_as_percent_of_the_mean_size": 112.2, "mean_absolute_difference_in_changes_between_members_as_percent_of_their_mean_size": 145.3}}}]}